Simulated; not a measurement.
{"formula": "Sc4Pd2Zn5", "space_group": "P2/m", "property": "plasma frequency and Fermi velocity", "method": {"name": "r²SCAN", "program": "The DFT code and BoltzTraP2 26.3.1", "known_error": "In our tests on 28 metals, its plasma frequencies missed the measured ones by 13% in the median and were mostly too high, most of all in the magnets Fe and FeSn, at 1.7 and 2.6 times the measured."}, "notes": ["BoltzTraP2 interpolated the bands from 2101 irreducible k-points. The sums over the Fermi surface are at 300 K, without spin–orbit coupling. The plasma frequency is Drude's, unscreened. All electrons are taken to have one mean free path λ, which isn't calculated. Correlations that make electrons heavier are left out."], "values": {"plasma_frequency_eV": 3.51, "rms_fermi_velocity_1e5_m_per_s": 3.87, "resistivity_times_mean_free_path_1e-16_ohm_m2": 17.0, "lowest_plasma_frequency_eV": 2.91, "highest_plasma_frequency_eV": 3.9, "resistivity_times_mean_free_path_along_best_axis_1e-16_ohm_m2": 14.9, "resistivity_times_mean_free_path_along_worst_axis_1e-16_ohm_m2": 21.8}, "structure": {"cell": {"a": 6.867, "b": 3.186, "c": 9.037, "beta": 93.28}, "sites": [["Sc", "2m", 0.242, 0, 0.5504], ["Sc", "2m", 0.3329, 0, 0.1238], ["Pd", "2n", 0.4364, 0.5, 0.3537], ["Zn", "1b", 0, 0.5, 0], ["Zn", "2n", 0.054, 0.5, 0.2948], ["Zn", "2n", 0.2922, 0.5, 0.8411]], "relaxed_in": "r²SCAN", "starting_structure": "a guess, made by putting other elements into a known structure and scaling its cell"}, "ground_state": {"method": "r²SCAN", "program": "dft", "energy_above_hull_meV_per_atom": 111, "magnetic_order": "none"}, "notes_on_the_results": {"notes": ["The plasma frequency is 3.90 eV along b, 3.65 at 2° from c and 2.91 at 2° from the normal to the bc plane, with a root mean square of 3.51. On their own k-mesh, these sums have 0.57 states per eV and atom at the Fermi level.", "The resistivity times λ is 14.9 × 10⁻¹⁶ Ω m² along b, 15.7 along c and 21.8 normal to the bc plane, with a harmonic mean of 17.0."]}, "run_times": {"this_property": ["r²SCAN single point with band energies, 8 runs (11 atoms, 216 k-points): from 15 s (bands at 110 k-points) to 46 s (bands at 1,051 k-points) on 16 vCPUs, summing to 3.4 min.", "BoltzTraP2, band interpolation and Boltzmann transport, 4 runs (11 atoms): from 4 s (9 bands, 110 irreducible k-points) to 30 s (10 bands, 2,101 irreducible k-points) on 4 vCPUs (AMD EPYC), summing to 45 s.", "Together these used 57 vCPU-minutes."]}}